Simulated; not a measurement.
{"solid": "Sc4C3", "about": "A crystal that was tested as a rival to conductors in their atomic layer deposition. It may be unstable, or no solid at these temperatures. It was relaxed from a database's structure, with no shaking. No other forms were searched, so this needn't be the lowest or the usual one.", "method": "Plane-wave PAW DFT, with no Hubbard U or spin–orbit coupling. rev-vdW-DF2 made the structures, and the other functionals are single points on those. Each energy had a search for lower electronic states, and is extrapolated to no smearing. optB88-vdW is close kin to rev-vdW-DF2, so their agreement shows little, and RPBE has no dispersion, which leaves layered and molecular crystals strained or unbound. Every functional's thermal terms come from rev-vdW-DF2's harmonic phonons (by phonopy), at a fixed volume, with no electronic, magnetic or configurational entropy. Melting, sublimation and other changes of phase are ignored.", "lab_check": "This sort of solid hasn't been checked against measurements here.", "formation_in_eV_an_atom": {"from": "solid Sc and graphite", "static_energy": {"rev-vdW-DF2": -0.603, "r²SCAN+rVV10": -0.676, "optB88-vdW": -0.642, "RPBE": -0.467}, "agreement_on_that": "The methods agree on the sign, and range over 0.21 eV an atom, or 35% of their mean.", "enthalpy_at_298_K": {"rev-vdW-DF2": -0.631, "r²SCAN+rVV10": -0.704, "optB88-vdW": -0.67, "RPBE": -0.496}, "free_energy_at_200_°C": {"rev-vdW-DF2": -0.617, "r²SCAN+rVV10": -0.691, "optB88-vdW": -0.657, "RPBE": -0.482}, "free_energy_at_300_°C": {"rev-vdW-DF2": -0.616, "r²SCAN+rVV10": -0.689, "optB88-vdW": -0.655, "RPBE": -0.481}, "free_energy_at_400_°C": {"rev-vdW-DF2": -0.615, "r²SCAN+rVV10": -0.688, "optB88-vdW": -0.654, "RPBE": -0.479}}, "in_rev-vdW-DF2": {"space_group": "I-43d (220)", "volume_in_Å³_an_atom": 13.17, "shortest_distances_in_Å": {"C–C": 3.354, "C–Sc": 2.25, "Sc–Sc": 2.95}, "structure": {"cell": {"a_Å": 6.21, "b_Å": 6.21, "c_Å": 6.21, "alpha": 109.471, "beta": 109.471, "gamma": 109.471}, "fractional_positions": "Sc 0.1013 0.5000 0.0000; Sc 0.5000 0.0000 0.6013; Sc 0.3987 0.3987 0.3987; Sc 0.0000 0.1013 0.5000; Sc 0.8987 0.8987 0.8987; Sc 0.0000 0.6013 0.5000; Sc 0.6013 0.5000 0.0000; Sc 0.5000 0.0000 0.1013; C 0.8750 0.2500 0.1250; C 0.1250 0.8750 0.2500; C 0.3750 0.6250 0.7500; C 0.2500 0.1250 0.8750; C 0.7500 0.3750 0.6250; C 0.6250 0.7500 0.3750"}, "phonons": {"atoms_in_the_supercell": 56, "highest_in_cm⁻¹_with_no_LO–TO_splitting": 636, "zero_point_energy_in_eV_an_atom": 0.062, "entropy_at_298_K_in_J/K_a_mole_of_formula_units": 130.3}}, "Kohn–Sham_gap_in_eV_on_the_k-mesh,_which_can_miss_the_band_edges_or_a_crossing": {"rev-vdW-DF2": 0.26, "r²SCAN+rVV10": 0.5, "optB88-vdW": 0.3, "RPBE": 0.3}, "doubts": ["Some of these results are doubtful; see the notes after them."], "notes_on_the_results": {"doubts": ["r²SCAN+rVV10's value counts from a magnetic state of Sc, which has no moment in rev-vdW-DF2."]}, "run_times": ["rev-vdW-DF2 relaxation of a crystal (14 atoms): 8 s on 16 vCPUs (AMD EPYC).", "rev-vdW-DF2 single point, with a search for lower electronic states (14 atoms): 13 s on 16 vCPUs (AMD EPYC).", "r²SCAN+rVV10 single point, with a search for lower electronic states (14 atoms): 23 s on 16 vCPUs (AMD EPYC).", "optB88-vdW single point, with a search for lower electronic states (14 atoms): 17 s on 16 vCPUs (AMD EPYC).", "RPBE single point, with a search for lower electronic states (14 atoms): 21 s on 16 vCPUs (AMD EPYC).", "rev-vdW-DF2 forces for phonopy's finite displacements, in the DFT code (56 atoms): 69 s on 16 vCPUs (AMD EPYC)."]}